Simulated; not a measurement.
{"property": "nucleation of a metal on a surface: a small cluster, flat against heaped", "metal": "Ru", "atoms": 3, "substrate": "bare α-Al₂O₃(0001)", "series": ["Ru clusters on bare α-Al₂O₃(0001), by the number of atoms", "Clusters of 3 atoms on bare α-Al₂O₃(0001), by the metal", "Clusters of 3 Ru atoms, by the substrate"], "slab": "The slab was cut from the bulk crystal, with 4 Al–O₃–Al layers, of which the lowest is held. Its back is bare and relaxed. Its cell has 140 atoms.", "method": "Plane-wave PAW DFT, with a dipole correction, a 2×2 k-mesh and 0.03 eV of Gaussian smearing, from which the energies are extrapolated to none. r²SCAN+rVV10 (cutoff 570 eV) chose the structures. PBEsol (510 eV) and rev-vdW-DF2 (510 eV) relaxed those again wherever they give a value, with no wider search. All are on r²SCAN+rVV10's lattice. In the DFT code each final energy had a search for lower electronic states with collinear spins, which doesn't try every magnetic order. There is no spin–orbit, zero-point or thermal term, and no vibrations were calculated. The free atom is in each method's lowest state, which needn't be the real atom's.", "search": "The learned potentials PET-MAD-S v1.6.0 and PET-OMat-S v1.0.0 (with D3) and a third one relaxed 370 random, grown and altered starts, and any that split or came within 4.3 Å of its periodic image was dropped. r²SCAN+rVV10 at 450 eV on a 1×1 k-mesh shifted off Γ began to relax 17 of their low structures, and went on with 8, of which 3 had the full settings. A potential also chose some of the relaxations' steps, but every structure here ends on DFT's own forces (at most 0.06 eV/Å, or 0.08 in the other relaxed methods).", "definitions": "A cluster is heaped if an atom sits on top of others, or stands over 1.2 Å above one and clearly further from the slab, so an upright one counts. Any other is called flat, and can be tilted, puckered or even three-dimensional. Either may be a saddle. One under which a bond of the slab has parted counts apart, as reacted. Reactions, alloying and defects weren't searched for. But for their difference, the energies are of the lower of flat and heaped, and a positive binding is a gain.", "known_errors": "This method missed our own marks against measurements. In r²SCAN+rVV10, dimers' binding on metals had a median error of 47% (0.09 eV; always guessing the measured median gives 34%), too strong in 6 of 14, with the right sign in 10 of 11 changes over 0.1 eV. Lone atoms' binding, nearly all on metals, had a median error of 26% (0.53 eV; always guessing the measured median gives 15%), too strong in 21 of 26, with the right sign in 48 of 62 changes over 0.1 eV. Whether the flat cluster of six is the lower gave the observed wetting in 50 of 59 pairs, and wrongly said 'wets' in 9 and 'does not wet' in 0, while guessing that metals alone are wetted gets 50. No nitride, silica or passivated face was among these. A search of twice the effort from another seed, on 25 random pairs of this sort, ended over 0.1 eV lower for 8 of 129 structures and as much higher for 1 (by at most 1.2 eV, or 11% of that one's binding against free atoms). It found 6 forms that the first hadn't, and missed 3. With a denser mesh (and a metal one layer thicker) or a wider sheet, the binding per atom of 12 clusters of four against free atoms moved by at most 0.09 eV (2%). Heaped less flat moved by at most 0.11 eV (10% of its mean size), but for one case whose new search missed the lowest heap, by 2.0 eV.", "note": "Its flat form's atoms differ in height by 1.3 Å, so that form isn't a level layer.", "energies_eV": {"heaped less flat, for the whole cluster (positive if flat is lower)": {"r²SCAN+rVV10": 0.23, "PBEsol": 0.33, "rev-vdW-DF2": 0.23}, "binding per atom, against lone adatoms": {"r²SCAN+rVV10": 1.7, "PBEsol": 2.06, "rev-vdW-DF2": 1.85}, "binding of the last atom, against a lone adatom": {"r²SCAN+rVV10": 2.71, "PBEsol": 2.91, "rev-vdW-DF2": 2.59}, "energy per atom over the bulk metal": {"r²SCAN+rVV10": 3.12, "PBEsol": 3.51, "rev-vdW-DF2": 3.27}, "binding per atom, against free atoms": {"r²SCAN+rVV10": 3.55, "PBEsol": 4.26, "rev-vdW-DF2": 3.89}}, "agreement_on_the_sign": {"heaped less flat, for the whole cluster (positive if flat is lower)": "all 3 methods agree", "binding per atom, against lone adatoms": "all 3 methods agree"}, "structures_in_r²SCAN+rVV10": {"surface_cell_ang": [[12.58, 0.0], [-6.29, 10.89]], "flat": {"shape": "planar", "raised_atoms": 0, "distances_between_neighbours_ang": [2.25, 2.43, 2.44], "each_atom's_nearest_in_the_slab_ang": ["O 2.24, O 2.25, O 2.34", "O 2.34, Al 2.54", "Al 2.56"], "heights_over_the_clean_slab's_highest_atom_but_H_ang": [1.52, 1.95, 2.86], "largest_move_of_a_slab_atom_but_H_ang": 0.55, "bader_charge_e": -0.06, "atoms'_Hirshfeld_moments_muB": [2.2, 2.1, 1.6], "moment_of_the_cell_muB": 6.0, "highest_filled_and_lowest_empty_level_on_the_mesh_from_the_vacuum_eV": [-4.32, -3.33], "binding_within_the_cluster_lifted_off_and_frozen_eV": 6.51, "binding_of_that_frozen_cluster_to_the_slab_eV": 4.14, "distance_to_its_periodic_image_ang": 10.2, "atoms_from_its_middle_ang": ["Ru -0.12 -1.20 -0.59", "Ru 1.16 0.83 -0.16", "Ru -1.04 0.37 0.75"], "nearest_slab_atoms_ang": ["O 1.20 -1.74 -2.32", "O -1.32 -2.15 -2.24", "O 2.19 0.94 -2.26", "O -0.48 0.25 -2.40", "Al 2.47 -0.71 -1.69", "Al -1.96 0.87 -1.60", "Al -0.20 -1.18 -3.56", "O 0.31 2.85 -2.24", "Al 0.68 1.37 -3.20"]}, "heaped": {"shape": "planar", "raised_atoms": 1, "distances_between_neighbours_ang": [2.31, 2.34, 2.4], "each_atom's_nearest_in_the_slab_ang": ["O 2.32, Al 2.46", "O 2.11, O 2.39", "Al 3.90"], "heights_over_the_clean_slab's_highest_atom_but_H_ang": [2.06, 1.55, 3.78], "largest_move_of_a_slab_atom_but_H_ang": 0.42, "bader_charge_e": -0.04, "atoms'_Hirshfeld_moments_muB": [1.7, 1.7, 2.6], "moment_of_the_cell_muB": 6.0, "highest_filled_and_lowest_empty_level_on_the_mesh_from_the_vacuum_eV": [-4.63, -3.12], "binding_within_the_cluster_lifted_off_and_frozen_eV": 6.57, "binding_of_that_frozen_cluster_to_the_slab_eV": 3.84, "distance_to_its_periodic_image_ang": 10.5, "atoms_from_its_middle_ang": ["Ru 0.34 -1.22 -0.40", "Ru -0.04 1.03 -0.91", "Ru -0.30 0.19 1.31"], "nearest_slab_atoms_ang": ["O 0.88 0.73 -2.79", "O 0.13 -1.92 -2.60", "O -0.74 2.66 -2.52", "Al -1.47 -1.36 -2.07", "O -1.68 0.27 -2.67", "Al 2.15 1.74 -2.05", "Al -0.55 1.19 -3.92", "O 2.74 -1.26 -2.60", "Al 1.26 -0.86 -3.55"]}}, "lone_adatom": {"binding_against_the_free_atom_eV": {"r²SCAN+rVV10": 1.84, "PBEsol": 2.2, "rev-vdW-DF2": 2.04}, "in_r²SCAN+rVV10": {"each_atom's_nearest_in_the_slab_ang": ["O 2.20, O 2.38"], "heights_over_the_clean_slab's_highest_atom_but_H_ang": [1.67], "largest_move_of_a_slab_atom_but_H_ang": 0.42, "bader_charge_e": 0.02, "atoms'_Hirshfeld_moments_muB": [3.6], "moment_of_the_cell_muB": 4.0, "highest_filled_and_lowest_empty_level_on_the_mesh_from_the_vacuum_eV": [-4.39, -3.46]}}, "free_atom's_unpaired_electrons": {"r²SCAN+rVV10": 4.0, "PBEsol": 4.0, "rev-vdW-DF2": 4.0, "HSE06+D3(BJ)": 4.0}, "bulk_metal_cohesive_energy_eV": {"r²SCAN+rVV10": 6.67, "PBEsol": 7.77, "rev-vdW-DF2": 7.16}, "clean_slab_in_r²SCAN+rVV10": {"band_edges_from_the_vacuum_on_a_3x3_mesh_through_Gamma_eV": [-6.64, -1.28]}, "other_runs": "Those of the lone adatom, the clean slab and the other references are in this pair's record of two atoms, and each smaller cluster's in its own.", "run_times": ["relaxations with a learned potential, and not DFT, 4 runs (143 atoms): 1 to 18 s each on one shared H100.", "search for a cluster's structures on the learned potential PET-MAD-S v1.6.0 (143 atoms): 632 s on 8 vCPUs (AMD EPYC).", "search for a cluster's structures on the learned potential PET-OMat-S v1.0.0 (143 atoms): 756 s on 8 vCPUs (Intel Xeon).", "r²SCAN+rVV10 points of a first look at a cluster, in the DFT code, 10 runs (143 atoms): 188 to 418 s each on 8 vCPUs (AMD EPYC).", "r²SCAN+rVV10 points of a first look at a cluster (first steps chosen on PET-MAD-S v1.6.0, corrected to them), in the DFT code, 4 runs (143 atoms): 241 to 328 s each on 8 vCPUs (AMD EPYC).", "r²SCAN+rVV10 points of a first look at a cluster (first steps chosen on PET-OMat-S v1.0.0, corrected to them), in the DFT code, 3 runs (143 atoms): 227 to 315 s each on 8 vCPUs (AMD EPYC).", "r²SCAN+rVV10 points that relax a cluster, in the DFT code, 4 runs (143 atoms): 42 to 189 s each on 8 vCPUs (AMD EPYC).", "r²SCAN+rVV10 points that relax a cluster (first steps chosen on PET-OMat-S v1.0.0, corrected to them), in the DFT code, 2 runs (143 atoms): 172 to 332 s each on 8 vCPUs (AMD EPYC).", "r²SCAN+rVV10 points that relax a cluster (first steps chosen on PET-MAD-S v1.6.0, corrected to them), in the DFT code, 2 runs (143 atoms): 224 to 428 s each on 8 vCPUs (AMD EPYC).", "r²SCAN+rVV10 points that relax a cluster, with the search for lower states, in the DFT code, 3 runs (143 atoms): 678 to 1,000 s each on 16 vCPUs (AMD EPYC).", "PBEsol points that relax a cluster, with the search for lower states, in the DFT code, 2 runs (143 atoms): 380 to 409 s each on 16 vCPUs (AMD EPYC).", "rev-vdW-DF2 points that relax a cluster, with the search for lower states, in the DFT code, 2 runs (143 atoms): 439 to 513 s each on 16 vCPUs (AMD EPYC).", "r²SCAN+rVV10 single points of a cluster lifted off its slab, with the search for lower states, in the DFT code, 2 runs (3 atoms): 195 to 287 s each on 8 vCPUs (AMD EPYC)."]}